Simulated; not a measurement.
{"film": "amorphous InGaZnO₄ (cooled at 3 K/ps)", "defect": "an added N₂ molecule", "series": "N₂ molecules in amorphous InGaZnO₄ (cooled at 3 K/ps), from site to site", "method": "Plane-wave PAW DFT in our DFT code, at the one k-point (¼, ¼, ¼) and at the film's own fixed lattice. r²SCAN found the structures, with the middle of a smooth cutoff at 330 eV in the searches and then at 540 eV. HSE06, DD-PBE0 and HISS are single points at those structures, at 510 eV. DD-PBE0 has 1/ε∞ = 0.275 of exact exchange, by the film's calculated ε∞, and HISS is a double range-separated hybrid. An even number of electrons was relaxed without spin, and then tested for a lower magnetic state in r²SCAN, but not in the hybrids. \"HSE06, relaxed\" is no single point, but has each structure converged again in HSE06. At each charge DFT relaxed starting structures about the site. Where a first round of those gave a form of the wanted sort, with an even number of electrons, a learned potential proposed more. The lowest form of that sort was taken, which needn't be the lowest in the cell. Where hops were searched, it then settled, step by step, into any lower minimum that it reaches with its charge kept, either over less than 0.2 eV or, if that minimum is no hop away, by a way no higher than its lowest hop. The film wasn't annealed about it. Only whole, neutral N₂ was searched. The first starts lay within about 3.5 Å of the chosen O, and were followed wherever they relaxed to. No dispersion correction was added, which would lower a molecule's energy in the film. Its turning and rattling are treated as harmonic vibrations, which is crude in a wide void. A formation energy counts from the free molecule at rest. The edges are from a 2×2×2 mesh through Γ. Electrons that spread over more than a quarter of the atoms are the band's, and give no value. Atoms' charges and spins, lengths and harmonic wavenumbers are r²SCAN's, the last with all but the defect's own atoms held. A free energy adds the ideal gases, those atoms' modes and an O₂'s spin states, less the chosen O's three modes for each O of the film that those atoms include or replace, and no other change in the film's vibrations or edges. To see whether the glass itself had relaxed, each of r²SCAN's forms was undone and relaxed, which can miss a gain. A form one hop away wasn't, and may include one. It's the end of a hop that was recorded, and others may end lower. In, Ga and Zn count as bonded to O, F or N within 2.65, 2.35 and 2.5 Å, and to Cl within 0.35 more. Two anions are bonded within 2.1 Å, or 2.3 with Cl. A metal's count of O leaves out an added O₂. Its bond to O is broken or made if it passes that length by 0.15 Å on both sides. Coordinates are in Å from the middle of the defect's anions, or from the O that has most of a lone hole, as are a form's distances to the chosen site and to other forms. The film's change leaves out any atom that is added or taken out, with its bonds.", "film's_making": "The film is modelled by 8 cubic, periodic and stoichiometric cells of 168 atoms, with no surface and no hydrogen of their own. A learned potential cooled each from a melt, at 3 K/ps from 1,900 to 700 K, at no pressure. r²SCAN relaxed the cells to zero pressure, though a cube keeps a shear stress of about 1 GPa, and aged them: it put a vacancy (neutral, and +2) or a proton at each O, or a hydride beside each metal atom, relaxed, undid that and relaxed again, and kept any form that was over 0.04 eV lower with no O–O or metal–metal bond. A wider search can still find lower ones. A sputtered or ALD film isn't made so, and its structure may differ.", "known_errors": "At 30 sites of ten such defects in three compositions, r²SCAN's search was repeated with up to twice the starts and other random shakes. Of their 55 forms, 51 kept their energy within 0.05 eV. The other four differed by 0.3 to 0.5 eV (20 to 35% of r²SCAN's mean gap), two each way, so a search can miss a lower form. In cells four times as large, relaxed again in r²SCAN at the lower cutoff and with no new search, 55 formation energies moved by 0.13 eV, and 39 levels by 0.12 (root mean squares; both about 9% of that gap). Those of charged added O, of two holes and of two trapped electrons moved by up to 0.5. At the same structures, 16 r²SCAN levels differed in VASP by 0.04 eV, and 47 formation energies by 0.08 (root mean squares; 3 and 6% of that gap).", "lab_check": "No energy or level of this defect in an amorphous film was compared with a measurement, so those and their trends with composition are unchecked.", "cell": {"atoms": "In24 Ga24 Zn24 O96", "side_Å": 12.9, "film's_density_g/cm³": 5.88}, "site": "cell 6, site 103, an O that was chosen beside its cell's widest void", "cell's_gap_eV": {"r²SCAN": 1.44, "HSE06": 2.57, "DD-PBE0": 3.51, "HISS": 3.5, "HSE06, relaxed": 2.64}, "charges": [{"charge": "0", "starting_structures": "36", "it_is": "an N₂ molecule", "bonds": ["N–N at 1.094 Å"], "its_anions": [{"atom": "N", "its_metals_(and_how_many_O_each_has)": "none", "Bader_charge_e": -0.07}, {"atom": "N", "its_metals_(and_how_many_O_each_has)": "none", "Bader_charge_e": -0.01}], "from_the_chosen_site_Å": 3.54, "film's_change": {"furthest_move": "O by 1.69 Å", "move_over_0.5_Å": "5 O, 1 Zn and 1 In", "bonds_broken": "2 Zn–O", "bonds_made": "1 In–O, 1 Ga–O and 2 Zn–O"}, "atoms_within_3.5_Å_xyz": "N 0.54 -0.05 0.02; N -0.54 0.05 -0.02; Ga 2.17 -1.91 0.33; O 0.71 2.83 0.17; O -1.73 -2.13 -1.08; O -0.49 1.10 2.79; O -1.55 2.14 -1.61; O 1.07 -2.33 1.74; Zn -0.72 -1.91 2.53; O 2.40 -1.69 -1.46; Ga -1.10 3.14 0.11; Ga -2.82 -1.73 0.45; Zn -2.36 0.98 2.21; Zn 2.51 2.23 -0.45; In 1.06 2.34 2.31; Ga -1.08 1.13 -3.13", "its_own_atoms'_wavenumbers_cm⁻¹": [2388, 214, 184, 152, 139, 129], "formation_energy_eV": {"r²SCAN": 0.67, "HSE06": 0.93, "DD-PBE0": 0.87, "HISS": 0.67, "HSE06, relaxed": 0.92}, "to_add_for_a_free_energy_eV": {"against": "1 bar of N₂"}}], "notes": ["At charge 0, the film doesn't go back once the defect is undone, but in r²SCAN stays 0.41 eV over where it began."], "note_on_the_runs": "A run of rough relaxations has up to four, with the time of all and the steps of the longest.", "run_times": ["rough r²SCAN relaxations of a search, in our DFT code, 11 runs (168 to 170 atoms): 99 to 1,310 s each on 4 vCPUs (AMD EPYC, Intel Xeon).", "relaxations with a learned potential, and not DFT (170 atoms): 8 s on one shared H100.", "r²SCAN relaxation and single point, in our DFT code, 3 runs (168 to 170 atoms): 199 to 463 s each on 8 vCPUs (AMD EPYC, Intel Xeon).", "single points in HSE06, DD-PBE0, HISS, with the search for lower states, in our DFT code (170 atoms): 48 s on one H100.", "HSE06 relaxation and single point, in our DFT code (170 atoms): 24 s on one H100.", "r²SCAN force constants by finite differences, in our DFT code, 2 runs (168 to 170 atoms): 310 to 705 s each on 8 vCPUs (Intel Xeon).", "the molecule N₂ in each method, with its modes, in our DFT code (2 atoms): 189 s on 8 vCPUs (AMD EPYC).", "rough r²SCAN relaxations of a search, in our DFT code (168 atoms): 52 s on 8 vCPUs (AMD EPYC).", "single points in HSE06, DD-PBE0, HISS, with the search for lower states, in our DFT code (168 atoms): 43 s on one H200.", "HSE06 relaxation and single point, in our DFT code (168 atoms): 27 s on one H200.", "single points in r²SCAN, HSE06, DD-PBE0, HISS, with the search for lower states, in our DFT code (168 atoms): 142 s on one H200.", "single points in HSE06, with the search for lower states, in our DFT code (168 atoms): 34 s on one H200."]}